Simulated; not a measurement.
{"material": "Fm-3m Co₂FeAl(110) on Fd-3m MgAl₂O₄(110)", "family": "metals on semiconductors and insulators", "design": {"substrate": "MgAl2O4", "film": "Co2FeAl", "fit": 1}, "method": "One abrupt interface between two stoichiometric slabs in vacuum, at 0 K, with the film strained to the substrate. Indices are on the axes of each space group's standard setting. Each crystal was relaxed beforehand in r²SCAN+rVV10 in VASP. The learned potential PET-MAD ranked its faces and endings, and with D3 chose the arrangement, and but for magnetic metals and some other magnets set the film's thinning and inner displacements and each slab's far face, which DFT holds as they are. r²SCAN+rVV10 in our DFT code (PAW, 480 eV, dipole correction) relaxed up to 6 Å on each side of the interface, and the same atoms of each slab alone, for up to three pairs of endings. The values are those of the pair with the highest work of separation less the cost of its two cuts, which is the potential's less what the bare slabs gain in DFT. Band edges are those of the unstrained bulk crystals in HSE06, plus any spin–orbit shift from r²SCAN in VASP, lined up by the atoms' potentials in each slab's middle, and followed to the interface along any field there.", "check_against_measurements": {"summary": "The barriers were compared with published measurements on 249 pairs, whatever face was measured and with a pair's two barriers related by its measured gap, and were 0.45 eV off for electrons and 0.53 for holes (root mean square), with the largest misses on wide gaps. Their differences between two substrates under one metal beat predicting none, though for electrons only narrowly without the gaps of over 5 eV, but those between two metals on one substrate didn't: they were 0.44 eV off against 0.38, though 70% of those measured at 0.2 eV or more had the right sign. The works were compared with those of 62 pairs, mostly from liquid drops on ceramics or glass and then raised by 28% (the median by which the solid metals' calculated surface energies exceed their liquids' measured surface tensions), and were 0.76 J/m² too high on average, most of all on nitrides, SiC and diamond, and their differences were worse than predicting none (1.04 against 0.54 J/m²). The dipole is unchecked. Where two metals' barriers were calculated to differ by 0.65 eV or more, the measured difference was typically a third of that, so a ranking of metals is the calculation's, and may not hold in real contacts. The 25 electron barriers that were calculated at 0.6 eV or less, with 1.5 eV or more for holes, were 0.5 eV too low on average. About a fifth of the library was added after this comparison: most of its magnets, ordered alloys and semimetals, every crystal of over 24 atoms, and those with Pr, Nd or a noble gas. Eleven electron barriers with those metals, seven of them Cr's, were then 0.77 eV off, or 0.43 without Cr on BN, which was 2.2 eV too low. Three more were stopped unfinished.", "properties": {"electron barrier": {"bar": "missed, with an error in a change of substrate of 0.63 eV, against a bar of 0.40 and 1.31 for predicting no change", "least_change_taken_as_resolved": "0.65 eV"}, "hole barrier": {"bar": "missed, with an error in a change of substrate of 0.80 eV, against a bar of 0.40 and 1.71 for predicting no change", "least_change_taken_as_resolved": "0.8 eV"}}, "failed": {"a barrier's change between two metals on one substrate": "an error of 0.44 eV, against a bar of 0.40 and 0.38 for predicting no change", "work of separation": "an error in a change of 1.04 J/m², against a bar of 0.45 and 0.54 for predicting no change"}}, "known_limit": "Against measurements of liquid metals on crystals with a gap, this method's works of separation did worse than predicting no change. They are those of ideal, clean faces, and can be many times the measured ones, above all on diamond, SiC and nitrides. Our DFT code often warns that a k-mesh, which is shifted off Γ, lacks the crystal's symmetry. For 107 bulk crystals with that warning, the HSE06 gaps were within 0.1 eV of VASP's. Its effect on the slabs is untested.", "warnings": ["Nothing tests how far the two crystals would react in time, or whether this interface could be grown. Other faces, endings or oxygen contents can give very different values."], "caution": "Some of these results are doubtful; see the notes after them.", "substrate": {"formula": "MgAl2O4", "space_group": "Fd-3m", "lattice_lengths_A": [8.062, 8.062, 8.062], "face": "(110)", "cells_in_the_ending": 1, "outer_planes_before_relaxing": "AlO, O at 0.3 Å, Mg₂Al₂O₄ at 1.6 Å, Al₂O₂ at 2.9 Å (the cut goes through a plane of Al₂O₂, and leaves it partly filled, with AlO)", "on_the_relaxed_bare_face": "each element's outermost atom lies at a depth of 0.0 Å for O, 0.5 Å for Al and 1.3 Å for Mg", "hse06_gap_eV": 7.27, "r2scan_rvv10_gap_without_spin_orbit_coupling_eV": 6.22, "spin_orbit_coupling_included": false, "bare_ionisation_energy_eV": 8.51, "bare_electron_affinity_eV": 1.24}, "film": {"formula": "Co2FeAl", "space_group": "Fm-3m", "lattice_lengths_A": [5.644, 5.644, 5.644], "face": "(110)", "cells_in_the_ending": 1, "outer_planes_before_relaxing": "Co₂FeAl, Co₂FeAl at 2.0 Å", "on_the_relaxed_bare_face": "each element's outermost atom lies at a depth of 0.0 Å for Al, 0.0 Å for Co and 0.1 Å for Fe", "note": "The lattice lengths are the unstrained crystal's, and the bare levels the strained film's.", "bare_work_function_eV": 4.84}, "fit": "2 cells of Co₂FeAl(110) on 1 of MgAl₂O₄(110), with [001] along [1-10], in 46.0 Å² and 146 atoms; the film is strained by +1.0% and +1.0% in the plane and −1.1% along its normal", "values": {"electron_barrier_eV": 3.34, "hole_barrier_eV": 3.93, "work_of_separation_J_per_m2": 1.34, "shortest_distance_across_A": 1.88, "interface_dipole_eV": 0.26}, "standard_errors": {}, "definitions": {"electron_barrier_eV": "The substrate's conduction edge less the Fermi level.", "hole_barrier_eV": "The Fermi level less the substrate's valence edge.", "work_of_separation_J_per_m2": "The energy to part the interface into two relaxed slabs, with the film still strained.", "shortest_distance_across_A": "The shortest distance between an atom of the substrate and one of the film.", "interface_dipole_eV": "How far joining raises the film's levels against the substrate's, from where a common vacuum level puts them."}, "search": ["the learned potential PET-MAD, with D3's dispersion, relaxed 32 placings, and has a work of separation of 1.72 J/m² for this one", "MgAl₂O₄ ends, before relaxing and in one cell of its face, in AlO, O at 0.3 Å, Mg₂Al₂O₄ at 1.6 Å, Al₂O₂ at 2.9 Å (the cut goes through a plane of Al₂O₂, and leaves it partly filled, with AlO)", "Co₂FeAl ends, before relaxing and in one cell of its face, in Co₂FeAl, Co₂FeAl at 2.0 Å", "the potential has no spin, and was given Ni in place of Co and Cr in place of Fe", "in the search, ferromagnetic Co₂FeAl kept its bulk's structure throughout"], "other_endings": [], "bonding": "shortest distance across 1.88 Å (Fe–O, the film's atom first); contacts within 1.17 times their covalent radii and 0.7 Å of both atoms' shortest: Fe–O 4.4 per nm² at 1.88–2.05 Å, Co–Al 4.4 per nm² at 2.58–2.59 Å, Fe–Al 2.2 per nm² at 2.72 Å", "structure": {"cell_A": [[5.7, 0.0, 0.0], [0.0, 8.062, 0.0], [0.0, 0.0, 44.8]], "symbols": "O Al O Mg Mg Al Al O O O O O O Al Al O O Mg Mg Al Al O O O O O O Al Al O O Mg Mg Al Al O O O O O O Al Al O O Mg Mg Al Al O O O O O O Al Al O O Mg Mg Al Al O O O O O O Al Al O O Mg Mg Al Al O O O O O O Al Al O O Mg Mg Al Al O O O O O Al O Co Co Fe Al Co Co Fe Al Co Co Fe Al Co Co Fe Al Co Co Fe Al Co Co Fe Al Co Co Fe Al Co Co Fe Al Co Co Fe Al Co Co Fe Al Co Co Fe Al Co Co Fe Al", "substrate_atoms": 98, "positions_from_the_learned_potential_A": [[3.7, 4.55, 6.61], [3.01, 3.0, 6.94], [2.93, 1.2, 6.82], [2.95, 5.98, 7.81], [5.48, 4.13, 7.86], [1.57, 0.89, 8.09], [4.17, 0.88, 8.23], [4.21, 2.74, 8.27], [4.38, 7.2, 8.13], [1.48, 2.97, 7.87], [1.4, 7.17, 8.02], [2.78, 1.15, 9.43], [0.07, 0.91, 9.15], [0.06, 6.99, 9.3], [2.87, 3.04, 9.58], [2.86, 4.9, 9.56], [0.0, 5.12, 9.53], [0.01, 1.99, 10.81], [2.85, 7.97, 10.92], [4.29, 5.06, 10.85], [1.42, 5.05, 10.84], [1.26, 6.92, 10.84], [1.56, 3.14, 10.87], [4.46, 6.94, 10.86], [4.14, 3.13, 10.92], [5.7, 5.15, 12.13], [2.85, 4.93, 12.13], [2.85, 3.02, 12.28], [5.7, 7.05, 12.28], [0.0, 0.9, 12.43], [2.85, 1.12, 12.43], [2.85, 6.05, 13.7], [5.7, 4.03, 13.7], [1.43, 1.01, 13.7], [4.28, 1.01, 13.7], [4.12, 2.91, 13.7], [4.43, 7.16, 13.7], [1.58, 2.91, 13.7], [1.27, 7.16, 13.7], [2.85, 1.12, 14.98], [5.7, 0.9, 14.98], [0.0, 7.05, 15.13], [2.85, 3.02, 15.13], [2.85, 4.93, 15.28], [5.7, 5.15, 15.28], [5.7, 2.02, 16.55], [2.85, 0.0, 16.55], [4.28, 5.04, 16.55], [1.43, 5.04, 16.55], [1.27, 6.95, 16.55], [1.58, 3.13, 16.55], [4.43, 6.95, 16.55], [4.12, 3.13, 16.55], [0.0, 5.15, 17.83], [2.85, 4.93, 17.83], [2.85, 3.02, 17.98], [0.0, 7.05, 17.98], [5.7, 0.9, 18.13], [2.85, 1.12, 18.13], [2.85, 6.05, 19.4], [0.0, 4.03, 19.4], [1.43, 1.01, 19.4], [4.28, 1.01, 19.4], [4.12, 2.91, 19.4], [4.43, 7.16, 19.4], [1.58, 2.91, 19.4], [1.27, 7.16, 19.4], [2.85, 1.12, 20.68], [0.0, 0.9, 20.68], [0.0, 7.05, 20.83], [2.85, 3.02, 20.83], [2.85, 4.93, 20.98], [0.0, 5.15, 20.98], [5.7, 2.02, 22.25], [2.85, 7.99, 22.19], [4.28, 5.05, 22.26], [1.42, 5.05, 22.26], [1.25, 6.93, 22.25], [1.57, 3.14, 22.23], [4.45, 6.93, 22.25], [4.13, 3.15, 22.23], [5.7, 5.11, 23.59], [2.85, 4.93, 23.53], [2.85, 3.06, 23.6], [0.0, 7.0, 23.77], [5.7, 0.98, 23.91], [2.85, 1.16, 23.68], [2.85, 6.12, 25.13], [5.7, 4.0, 25.22], [1.53, 0.92, 24.92], [4.17, 0.92, 24.92], [4.15, 2.84, 25.06], [4.37, 7.23, 24.99], [1.55, 2.84, 25.06], [1.33, 7.23, 24.99], [2.85, 1.05, 26.25], [2.85, 2.98, 26.34], [2.85, 4.8, 26.5], [1.42, 5.03, 38.19], [4.27, 5.03, 38.19], [5.69, 7.05, 38.19], [2.84, 7.05, 38.19], [4.27, 7.05, 36.22], [1.42, 7.05, 36.22], [2.84, 5.03, 36.22], [5.69, 5.03, 36.22], [1.42, 5.03, 34.24], [4.27, 5.03, 34.24], [5.69, 7.05, 34.24], [2.84, 7.05, 34.24], [4.27, 7.05, 32.27], [1.42, 7.05, 32.27], [2.84, 5.03, 32.27], [5.69, 5.03, 32.27], [1.42, 5.03, 30.3], [4.27, 5.03, 30.3], [5.69, 7.05, 30.3], [2.84, 7.05, 30.3], [4.27, 7.05, 28.32], [1.42, 7.05, 28.32], [2.84, 5.03, 28.32], [5.69, 5.03, 28.32], [1.42, 1.0, 38.19], [4.27, 1.0, 38.19], [5.69, 3.02, 38.19], [2.84, 3.02, 38.19], [4.27, 3.02, 36.22], [1.42, 3.02, 36.22], [2.84, 1.0, 36.22], [5.69, 1.0, 36.22], [1.42, 1.0, 34.24], [4.27, 1.0, 34.24], [5.69, 3.02, 34.24], [2.84, 3.02, 34.24], [4.27, 3.02, 32.27], [1.42, 3.02, 32.27], [2.84, 1.0, 32.27], [5.69, 1.0, 32.27], [1.42, 1.0, 30.3], [4.27, 1.0, 30.3], [5.69, 3.02, 30.3], [2.84, 3.02, 30.3], [4.27, 3.02, 28.32], [1.42, 3.02, 28.32], [2.84, 1.0, 28.32], [5.69, 1.0, 28.32]], "relaxed_positions_A": [[3.7, 4.55, 6.61], [3.01, 3.0, 6.94], [2.93, 1.2, 6.82], [2.95, 5.98, 7.81], [5.48, 4.13, 7.86], [1.57, 0.89, 8.09], [4.17, 0.88, 8.23], [4.21, 2.74, 8.27], [4.38, 7.2, 8.13], [1.48, 2.97, 7.87], [1.4, 7.17, 8.02], [2.78, 1.15, 9.43], [0.07, 0.91, 9.15], [0.06, 6.99, 9.3], [2.87, 3.04, 9.58], [2.86, 4.9, 9.56], [0.0, 5.12, 9.53], [0.01, 1.99, 10.81], [2.85, 7.97, 10.92], [4.29, 5.06, 10.85], [1.42, 5.05, 10.84], [1.26, 6.92, 10.84], [1.56, 3.14, 10.87], [4.46, 6.94, 10.86], [4.14, 3.13, 10.92], [5.7, 5.15, 12.13], [2.85, 4.93, 12.13], [2.85, 3.02, 12.28], [5.7, 7.05, 12.28], [0.0, 0.9, 12.43], [2.85, 1.12, 12.43], [2.85, 6.05, 13.7], [5.7, 4.03, 13.7], [1.43, 1.01, 13.7], [4.28, 1.01, 13.7], [4.12, 2.91, 13.7], [4.43, 7.16, 13.7], [1.58, 2.91, 13.7], [1.27, 7.16, 13.7], [2.85, 1.12, 14.98], [5.7, 0.9, 14.98], [0.0, 7.05, 15.13], [2.85, 3.02, 15.13], [2.85, 4.93, 15.28], [5.7, 5.15, 15.28], [5.7, 2.02, 16.55], [2.85, 0.0, 16.55], [4.28, 5.04, 16.55], [1.43, 5.04, 16.55], [1.27, 6.95, 16.55], [1.58, 3.13, 16.55], [4.43, 6.95, 16.55], [4.12, 3.13, 16.55], [0.0, 5.15, 17.83], [2.85, 4.93, 17.83], [2.85, 3.02, 17.98], [0.0, 7.05, 17.98], [5.7, 0.9, 18.13], [2.85, 1.12, 18.13], [2.85, 6.05, 19.4], [0.0, 4.03, 19.4], [1.43, 1.01, 19.4], [4.28, 1.01, 19.4], [4.12, 2.91, 19.4], [4.43, 7.16, 19.4], [1.58, 2.91, 19.4], [1.27, 7.16, 19.4], [2.85, 1.12, 20.68], [0.0, 0.9, 20.68], [0.0, 7.05, 20.83], [2.85, 3.02, 20.83], [2.85, 4.93, 20.98], [0.0, 5.15, 20.98], [5.7, 2.02, 22.27], [2.85, 7.99, 22.19], [4.28, 5.05, 22.26], [1.42, 5.04, 22.26], [1.25, 6.93, 22.26], [1.57, 3.14, 22.23], [4.45, 6.93, 22.26], [4.13, 3.14, 22.23], [5.7, 5.1, 23.59], [2.85, 4.93, 23.53], [2.85, 3.05, 23.61], [0.0, 6.99, 23.79], [5.7, 0.95, 23.92], [2.85, 1.15, 23.68], [2.85, 6.1, 25.13], [5.7, 4.01, 25.25], [1.53, 0.92, 24.93], [4.17, 0.92, 24.93], [4.15, 2.83, 25.05], [4.37, 7.23, 25.01], [1.55, 2.84, 25.05], [1.33, 7.23, 25.01], [2.85, 1.07, 26.27], [2.85, 2.99, 26.36], [2.88, 4.76, 26.49], [1.42, 5.09, 38.28], [4.27, 5.09, 38.28], [5.7, 7.11, 38.28], [2.85, 7.11, 38.28], [4.27, 7.11, 36.31], [1.42, 7.11, 36.31], [2.85, 5.09, 36.31], [5.7, 5.09, 36.31], [1.42, 5.09, 34.34], [4.27, 5.09, 34.34], [5.7, 7.11, 34.34], [2.85, 7.11, 34.34], [4.27, 7.11, 32.34], [1.42, 7.11, 32.34], [2.85, 5.1, 32.36], [5.7, 5.1, 32.35], [1.44, 5.11, 30.37], [4.25, 5.11, 30.37], [5.7, 7.12, 30.34], [2.85, 7.12, 30.35], [4.26, 7.12, 28.35], [1.43, 7.12, 28.35], [2.85, 5.1, 28.34], [5.7, 5.15, 28.44], [1.42, 1.06, 38.28], [4.27, 1.06, 38.28], [5.7, 3.07, 38.28], [2.85, 3.07, 38.28], [4.27, 3.07, 36.31], [1.42, 3.07, 36.31], [2.85, 1.06, 36.31], [5.7, 1.06, 36.31], [1.42, 1.06, 34.34], [4.27, 1.06, 34.34], [5.7, 3.07, 34.34], [2.85, 3.07, 34.34], [4.27, 3.08, 32.36], [1.43, 3.08, 32.36], [2.85, 1.06, 32.36], [5.7, 1.06, 32.35], [1.44, 1.07, 30.35], [4.25, 1.07, 30.35], [5.7, 3.09, 30.43], [2.85, 3.09, 30.36], [4.39, 3.09, 28.43], [1.31, 3.09, 28.43], [2.85, 1.1, 28.32], [5.7, 1.04, 28.42]], "largest_force_eV_per_A": 0.066}, "notes_on_the_results": {"warnings": ["MgAl₂O₄'s bare levels, and so the dipole, are those of its partly filled plane, and may be far from a real surface's. So may the line-up, where the crystals hardly bond."]}, "run_times": ["structure search with the learned potential PET-MAD and D3 (146 atoms): 436 s on 16 vCPUs (AMD EPYC).", "r²SCAN+rVV10 potentials and edges of a bulk crystal in our DFT code (14 atoms): 4 s on 16 vCPUs (AMD EPYC).", "HSE06 band edges of a bulk crystal in our DFT code (14 atoms): 11 s on 16 vCPUs (Intel Xeon).", "r²SCAN+rVV10 relaxation of a slab in our DFT code, 3 runs (48 to 146 atoms): 55 to 1,258 s each on 16 vCPUs (AMD EPYC).", "r²SCAN+rVV10 single point of a slab in our DFT code, 3 runs (48 to 146 atoms): 71 to 721 s each on 16 vCPUs (AMD EPYC, Intel Xeon)."]}